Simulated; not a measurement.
{"property": "segregation of a dopant, solute or vacancy to a planar fault", "host": "W", "host_structure": "bcc", "fault": "coherent twin boundary on (1 1 2)", "guest": "interstitial C", "series": ["Interstitials at the coherent twin boundary on (1 1 2) in bcc W"], "definition": "A segregation energy is that of the cell with the guest at a site, less that with it at the reference, 6.5 Å from the fault's middle. A negative one means that the fault binds the guest. The crystal is mirrored across the boundary.", "method": "r²SCAN, with plane waves and PAW, in a fixed periodic cell of 168 sites, in which the faults lie 18 Å apart and the guest 9.0 Å from its images. The learned potential PET-MAD, which knows no charge, relaxed 20 starts, in the empty spheres near the fault and far from it. r²SCAN relaxed every atom from 4 starts, among them the potential's lowest forms, keeping each start's symmetry, with each grain's centre held sideways. The plane waves faded out smoothly about a cutoff of 390 eV, with Gaussian smearing of 0.2 eV, and energies are taken to zero width. It was relaxed on 4×4×1 k-points, and its energy is on 7×7×2. The DFT code's search for lower electronic states ran on each final structure, on the coarser mesh, and included magnetic ones. PBEsol and RPBE repeated the main sites as single points on r²SCAN's structures, at 390 and 390 eV. The structures were scaled by 0.995 for PBEsol and 1.009 for RPBE, which brings the pure host to that functional's own volume. There is no spin–orbit coupling, and no vibration or temperature. Neighbours are listed out to 3.35 Å, or to 1.22 times the nearest one's distance if that is more.", "known_errors": "These segregation energies haven't been checked against measurements. Wider or longer cells, or denser k-meshes, moved the energies of ten substitutional solutes in nonmagnetic elemental metals by 0.005 eV (5%) on average, and at most by 0.02. Larger cells weren't tried in compounds. A search with three times the starts and no symmetry changed one of 13 cases drawn at random, none of them an interstitial, by over 0.01 eV. That was Ni in TiN, by 0.06, which can leave its site in several directions. A metal's expansion is an estimate, corrected by the finer mesh's stress and a guessed stiffness, and can differ by 0.05 Å from its relaxed structure's.", "doubts": ["This cell is narrow for an interstitial's strain in a bcc metal, and no wider one was tried.", "Some of these results are doubtful; see the notes after them."], "segregation_energy_on_the_lowest_site_found_in_the_fault's_own_layers_eV": {"r2SCAN": -1.58, "PBEsol": -1.57, "RPBE": -1.462}, "agreement": "The methods agree on the sign. They span 0.118, or 8% of their mean size.", "sites": [{"height_ang": 0.0, "segregation_energy_eV": {"r2SCAN": -1.58, "PBEsol": -1.57, "RPBE": -1.462}, "r2SCAN": {"neighbours_ang": "2 W at 2.041, 2 W at 2.069, 2 W at 2.221, 2 W at 3.339", "bader_charge_e": -1.73, "segregation_on_the_coarser_mesh_eV": -1.556}}, {"height_ang": -1.31, "segregation_energy_eV": {"r2SCAN": -0.781}, "r2SCAN": {"neighbours_ang": "1 W at 1.951, 1 W at 1.957, 3 W at 2.191, 1 W at 2.201", "bader_charge_e": -1.73, "segregation_on_the_coarser_mesh_eV": -0.783}}, {"height_ang": -3.28, "segregation_energy_eV": {"r2SCAN": -0.01}, "r2SCAN": {"neighbours_ang": "2 W at 1.935, 1 W at 2.176, 1 W at 2.190, 1 W at 2.202, 1 W at 2.207", "bader_charge_e": -1.72, "segregation_on_the_coarser_mesh_eV": -0.02}}, {"height_ang": -6.51, "role": "the reference", "stands_at_eV": 0.0, "r2SCAN": {"neighbours_ang": "2 W at 1.942, 2 W at 2.192, 2 W at 2.196", "bader_charge_e": -1.73}}], "relaxation_volume_at_the_reference_from_the_cell's_pressure_r2SCAN_ang3": 8.1, "clean_fault_r2SCAN": {"energy_mJ_per_m2": 827, "expansion_along_the_normal_ang": 0.09, "volume_for_each_site_ang3": 16.0}, "perfect_crystal_r2SCAN": {"space_group": "Im-3m (229)", "unstrained_cell_to_which_the_indices_refer": {"a_ang": 3.169, "b_ang": 3.169, "c_ang": 3.169, "alpha": 90.0, "beta": 90.0, "gamma": 90.0}, "bulk_modulus_at_fixed_shape_and_sites_GPa": 319}, "structures_r2SCAN": {"about": "The atoms are those nearest the guest, in Å from it, with z along the fault's normal.", "cell_ang": [[0.0, -8.963, 0.0], [8.233, 4.482, 0.0], [0.0, 0.0, 36.425]], "at_a_height_of_0.0_ang": ["C 0.000 0.000 0.000", "W -1.395 0.000 -1.490", "W -1.395 0.000 1.490", "W 1.503 0.000 -1.422", "W 1.503 0.000 1.422", "W -0.284 -2.203 0.000", "W -0.284 2.203 0.000", "W 2.461 -2.256 0.000", "W 2.461 2.256 0.000", "W 0.562 -2.245 -2.660", "W 0.562 -2.245 2.660", "W 0.562 2.245 -2.660", "W 0.562 2.245 2.660", "W -3.075 2.236 0.000", "W -3.075 -2.236 0.000", "W -0.354 0.000 -3.956", "W -0.354 0.000 3.956", "W -2.188 2.251 -2.658", "W -2.188 2.251 2.658", "W -2.188 -2.251 -2.658", "W -2.188 -2.251 2.658", "W -4.056 0.000 -1.382", "W -4.056 0.000 1.382", "W 2.397 0.000 -3.975", "W 2.397 0.000 3.975", "W 3.307 -2.236 -2.645", "W 3.307 -2.236 2.645", "W 3.307 2.236 -2.645", "W 3.307 2.236 2.645", "W -1.261 -4.482 -1.363"], "at_the_reference": ["C 0.000 0.000 0.000", "W -1.133 0.000 -1.577", "W 1.123 0.000 1.585", "W 1.778 0.000 -1.279", "W -1.786 0.000 1.273", "W -0.003 -2.196 -0.001", "W -0.003 2.196 -0.001", "W 2.750 -2.240 0.018", "W 2.750 2.240 0.018", "W -0.877 -2.242 2.608", "W -0.877 2.242 2.608", "W -2.756 2.240 -0.022", "W -2.756 -2.240 -0.022", "W 0.866 -2.242 -2.620", "W 0.866 2.242 -2.620", "W 3.731 0.000 1.313", "W 1.880 -2.278 2.630", "W 1.880 2.278 2.630", "W -0.036 0.000 -3.962", "W 0.035 0.000 3.964", "W -1.890 2.275 -2.642", "W -1.890 -2.275 -2.642", "W -3.743 0.000 -1.317", "W -2.698 0.000 3.896", "W 2.698 0.000 -3.906", "W 0.924 4.482 1.299", "W -0.935 -4.482 -1.305", "W 2.833 0.000 3.956", "W -2.833 0.000 -3.957", "W 3.599 -2.231 -2.606"]}, "notes_on_the_results": {"doubts": ["Octahedral voids that are alike in the perfect crystal probably differ in this cell by their direction. For N and O in Mo, two such voids far from the twin differ by 0.04 eV in r²SCAN, which is 3% of the main value but can exceed a lesser site's whole energy."]}, "run_times": ["r²SCAN relaxation of the perfect crystal, in the DFT code (1 atoms): 11 s on 8 vCPUs (AMD EPYC).", "a search of a boundary's structures on the learned potential PET-MAD (28 atoms): 39 s on 16 vCPUs (Intel Xeon).", "r²SCAN relaxation of a fault, with single points of it and of the perfect crystal, in the DFT code (28 atoms): 978 s on 16 vCPUs (AMD EPYC).", "a search of a guest's sites and forms on the learned potential PET-MAD (168 atoms): 56 s on 16 vCPUs (AMD EPYC).", "r²SCAN runs of the wide cell without a guest, in the DFT code, 2 runs (168 atoms): 101 to 742 s each on 16 vCPUs (AMD EPYC).", "r²SCAN relaxation and single point of a guest at one site, in the DFT code, 4 runs (169 atoms): 70 to 108 s each on one H100.", "PBEsol search for the perfect crystal's volume, in the DFT code (1 atoms): 5 s on 8 vCPUs (AMD EPYC).", "PBEsol single points on r²SCAN's structures, in the DFT code, 2 runs (169 atoms): 43 to 48 s each on one H100.", "RPBE search for the perfect crystal's volume, in the DFT code (1 atoms): 5 s on 8 vCPUs (AMD EPYC).", "RPBE single points on r²SCAN's structures, in the DFT code, 2 runs (169 atoms): 35 to 45 s each on one H100."]}